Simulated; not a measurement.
{"series": "Pairs of O on a site of P with a defect on a site of In in zinc-blende InP, at the charge +2", "what_changes": "the partner", "about": "These values are gathered from the members' own records, and the series may have further members that aren't given here. A pair of members is compared in the methods that have both. The methods disagree on it if two put it in opposite orders, each by more than any stated margin, and it's otherwise too close to tell if one is within that margin. Signs are counted likewise. A percentage is null where the mean size is within the margin. Agreement between methods doesn't show that they're right.", "quantities": [{"quantity": "the relaxation volume with the Fermi level tied to the conduction band's edge, in Å³", "methods_and_checks": ["Plane-wave PAW DFT, from supercells' stresses, with each method on its own lattice. Against measurements, and as a share of their mean size, HSE06 missed the volumes of 12 dopants in Si, Ge, GaAs and diamond by 20% on average, the pressure shifts of 16 levels in Si, Ge, GaAs and InP by 19%, and the traceless dipoles of 6 defects in Si and diamond by 26%, with every clear sign right. Most of those levels' shifts are largely the band's own. No other host was checked, and so no oxide or nitride."], "members": [{"member": "Be on a site of In", "HSE06": 45.0, "DD-r²SCAN": 43.4, "r²SCAN": 42.9}, {"member": "Si on a site of In", "HSE06": 17.3, "DD-r²SCAN": 16.0, "r²SCAN": 15.2}, {"member": "Sn on a site of In", "note": "In the search this pair lay above its separated parts at every Fermi level, so it isn't bound, and would last only while they can't move.", "HSE06": 21.5, "DD-r²SCAN": 20.4, "r²SCAN": 19.9}], "agreement": {"margin": 0.7, "all methods": {"on_each_member's_sign": {"agree": 3, "disagree": 0}, "on_each_pair's_order": {"agree": 3, "disagree": 0}}, "DD-r²SCAN against HSE06": {"on_each_member's_sign": {"agree": 3, "disagree": 0}, "on_each_pair's_order": {"agree": 3, "disagree": 0}, "mean_difference": -1.33, "mean_absolute_difference_as_percent_of_the_mean_size": 4.8, "mean_absolute_difference_in_changes_between_members_as_percent_of_their_mean_size": 1.8}, "r²SCAN against HSE06": {"on_each_member's_sign": {"agree": 3, "disagree": 0}, "on_each_pair's_order": {"agree": 3, "disagree": 0}, "mean_difference": -1.93, "mean_absolute_difference_as_percent_of_the_mean_size": 6.9, "mean_absolute_difference_in_changes_between_members_as_percent_of_their_mean_size": 1.8}}}]}